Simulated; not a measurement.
{"formula": "La4Sb3Te", "space_group": "P2/c", "property": "Bader charges", "method": {"name": "r²SCAN+rVV10, with Bader's analysis of the density", "program": "our DFT code", "known_error": "In our tests on over 100 crystals, our DFT code's and VASP's mean charges of an element differed by 0.01 e in the median, and by about 0.3 e at most, in perchlorates, where our DFT code's match a calculation with all the electrons."}, "notes": ["A Bader charge is not an oxidation state: in a salt it's usually smaller, and in an alloy it also counts how the atoms share the space.", "Our own script averages the atoms' charges, and gives any maximum of the density on a bond between two like atoms of a non-metal or metalloid to those atoms.", "Electrons between the atoms, as in an electride, count as an atom's unless the density has a maximum there.", "The values leave out spin–orbit coupling."], "structure": {"cell": {"a": 7.976, "b": 9.215, "c": 7.976, "beta": 109.44}, "sites": [["La", "4g", 0.2438, 0.1285, 0.0004], ["La", "4g", 0.2478, 0.3783, 0.497], ["Sb", "2e", 0, 0.124, 0.25], ["Sb", "2e", 0, 0.6259, 0.25], ["Sb", "2f", 0.5, 0.3739, 0.25], ["Te", "2f", 0.5, 0.8759, 0.25]], "relaxed_in": "r²SCAN+rVV10", "starting_structure": "a guess, made by putting other elements into another crystal's structure, and relaxing or resizing it with learned potentials"}, "values": {"mean_charges_e": {"La": 1.58, "Sb": -1.66, "Te": -1.36}, "mean_basin_volumes_Å3": {"La": 24.5, "Sb": 44.8, "Te": 43.9}}, "ground_state": {"method": "r²SCAN+rVV10", "program": "our DFT code", "energy_above_hull_meV_per_atom": 0, "magnetic_order": "none"}, "run_times": {"this_property": ["Our DFT code, r²SCAN+rVV10 single point with Bader charges (16 atoms, 180 k-points): 60 s on 16 vCPUs (Intel Xeon)."]}}